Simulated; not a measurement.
{"material": "Fddd TiSi₂(111) on F-43m CdTe(110)", "family": "metals on semiconductors and insulators", "design": {"substrate": "CdTe", "film": "TiSi2", "fit": 1}, "method": "One abrupt interface between two stoichiometric slabs in vacuum, at 0 K, with the film strained to the substrate. Each crystal was relaxed beforehand in r²SCAN+rVV10 in VASP. The learned potential PET-MAD ranked its faces and endings, and with D3 chose the arrangement, and but for a ferromagnet set the film's thinning and inner displacements and each slab's far face, which DFT holds as they are. r²SCAN+rVV10 in our DFT code (PAW, 480 eV, dipole correction) relaxed up to 6 Å on each side of the interface, and the same atoms of each slab alone, for up to three pairs of endings. The values are those of the pair with the highest work of separation less what its two cuts cost in the potential. Band edges are those of the unstrained bulk crystals in HSE06, plus any spin–orbit shift from r²SCAN in VASP, lined up by the atoms' potentials in each slab's middle, and followed to the interface along any field there.", "check_against_measurements": {"summary": "The barriers were compared with published measurements on 249 pairs, whatever face was measured and with a pair's two barriers related by its measured gap, and were 0.45 eV off for electrons and 0.53 for holes (root mean square), with the largest misses on wide gaps. Their differences between two substrates under one metal beat predicting none, though for electrons only narrowly without the gaps of over 5 eV, but those between two metals on one substrate didn't: they were 0.44 eV off against 0.38, though 70% of those measured at 0.2 eV or more had the right sign. The works were compared with those of 62 pairs, mostly from liquid drops on ceramics or glass and then raised by 28% (the median by which the solid metals' calculated surface energies exceed their liquids' measured surface tensions), and were 0.76 J/m² too high on average, most of all on nitrides, SiC and diamond, and their differences were worse than predicting none (1.04 against 0.54 J/m²). The dipole is unchecked. Where two metals' barriers were calculated to differ by 0.65 eV or more, the measured difference was typically a third of that, so a ranking of metals is the calculation's, and may not hold in real contacts. The 25 electron barriers that were calculated at 0.6 eV or less, with 1.5 eV or more for holes, were 0.5 eV too low on average. About a fifth of the library was added after this comparison: most of its magnets, ordered alloys and semimetals, every crystal of over 24 atoms, and those with Pr, Nd or a noble gas. Eleven electron barriers with those metals, seven of them Cr's, were then 0.77 eV off, or 0.43 without Cr on BN, which was 2.2 eV too low. Three more were stopped unfinished.", "properties": {"electron barrier": {"bar": "missed, with an error in a change of substrate of 0.63 eV, against a bar of 0.40 and 1.31 for predicting no change", "least_change_taken_as_resolved": "0.65 eV"}, "hole barrier": {"bar": "missed, with an error in a change of substrate of 0.80 eV, against a bar of 0.40 and 1.71 for predicting no change", "least_change_taken_as_resolved": "0.8 eV"}}, "failed": {"a barrier's change between two metals on one substrate": "an error of 0.44 eV, against a bar of 0.40 and 0.38 for predicting no change", "work of separation": "an error in a change of 1.04 J/m², against a bar of 0.45 and 0.54 for predicting no change"}}, "known_limit": "Against measurements of liquid metals on crystals with a gap, this method's works of separation did worse than predicting no change. They are those of ideal, clean faces, and can be many times the measured ones, above all on diamond, SiC and nitrides. Our DFT code often warns that a k-mesh, which is shifted off Γ, lacks the crystal's symmetry. For 107 bulk crystals with that warning, the HSE06 gaps were within 0.1 eV of VASP's. Its effect on the slabs is untested.", "warnings": ["Nothing tests whether the two crystals would react, or whether this interface could be grown. Other faces, endings or oxygen contents can give very different values."], "caution": "Some of these results are doubtful; see the notes after them.", "substrate": {"formula": "CdTe", "space_group": "F-43m", "lattice_lengths_A": [6.527, 6.527, 6.527], "face": "(110)", "cells_in_the_ending": 1, "outer_planes_before_relaxing": "CdTe, CdTe at 2.3 Å", "hse06_gap_eV": 1.29, "spin_orbit_coupling_included": true, "bare_ionisation_energy_eV": 5.45, "bare_electron_affinity_eV": 4.15}, "film": {"formula": "TiSi2", "space_group": "Fddd", "lattice_lengths_A": [4.777, 8.226, 8.508], "face": "(111)", "cells_in_the_ending": 1, "outer_planes_before_relaxing": "Si, Si at 0.9 Å, Ti at 1.3 Å, Ti at 2.2 Å", "bare_work_function_eV": 4.59}, "fit": "4 cells of TiSi₂(111) on 3 of CdTe(110), with [1-10] along [1-10], in 90.4 Å² and 156 atoms; the film is strained by +3.5% and −3.0% in the plane and −0.2% along its normal", "values": {"electron_barrier_eV": 0.24, "hole_barrier_eV": 1.05, "work_of_separation_J_per_m2": 0.59, "shortest_distance_across_A": 2.56, "interface_dipole_eV": 0.2}, "standard_errors": {"electron_barrier_eV": 0.2, "hole_barrier_eV": 0.2}, "definitions": {"electron_barrier_eV": "The substrate's conduction edge less the Fermi level.", "hole_barrier_eV": "The Fermi level less the substrate's valence edge.", "work_of_separation_J_per_m2": "The energy to part the interface into two relaxed slabs, with the film still strained.", "shortest_distance_across_A": "The shortest distance between an atom of the substrate and one of the film.", "interface_dipole_eV": "How far joining raises the film's levels against the substrate's, from where a common vacuum level puts them.", "standard_errors": "Rough allowances for tied endings, a field in a slab or charge in r²SCAN's bands. They aren't statistical, and leave out the method's own error."}, "search": ["the learned potential PET-MAD, with D3's dispersion, relaxed 32 placings, and has a work of separation of 0.80 J/m² for this one", "CdTe ends, before relaxing and in one cell of its face, in CdTe, CdTe at 2.3 Å", "TiSi₂ ends, before relaxing and in one cell of its face, in Si, Si at 0.9 Å, Ti at 1.3 Å, Ti at 2.2 Å"], "other_endings": [], "bonding": "shortest distance across 2.56 Å (Si–Te, the film's atom first); contacts within 1.17 times their covalent radii and 0.7 Å of both atoms' shortest: Si–Te 2.2 per nm² at 2.56–2.88 Å, Si–Cd 5.5 per nm² at 2.75–2.98 Å, Ti–Cd 5.5 per nm² at 2.96–3.43 Å, Ti–Te 2.2 per nm² at 2.97–3.18 Å", "structure": {"cell_A": [[4.615, 0.0, 0.0], [0.0, 19.581, 0.0], [0.0, 0.0, 50.4]], "symbols": "Cd Te Cd Te Cd Te Cd Te Cd Te Cd Te Cd Te Cd Te Cd Te Cd Te Cd Te Cd Te Cd Te Cd Te Cd Te Cd Te Cd Te Cd Te Cd Te Cd Te Cd Te Cd Te Cd Te Cd Te Cd Te Cd Te Cd Te Cd Te Cd Te Cd Te Si Si Ti Ti Si Si Si Si Ti Ti Si Si Si Si Ti Ti Si Si Si Si Ti Ti Si Si Si Si Ti Ti Si Si Si Si Ti Ti Si Si Si Si Ti Ti Si Si Si Si Ti Ti Si Si Si Si Ti Ti Si Si Si Si Ti Ti Si Si Si Si Ti Ti Si Si Si Si Ti Ti Si Si Si Si Ti Ti Si Si Si Si Ti Ti Si Si Si Si Ti Ti Si Si Si Si Ti Ti Si Si", "substrate_atoms": 60, "positions_from_the_learned_potential_A": [[2.3, 3.73, 7.75], [4.61, 5.04, 6.94], [4.61, 19.51, 9.36], [2.3, 1.58, 9.49], [2.31, 3.26, 11.75], [0.0, 4.9, 11.75], [0.0, 6.53, 14.06], [2.31, 1.63, 14.06], [2.31, 3.26, 16.37], [0.0, 4.9, 16.37], [0.0, 0.0, 18.67], [2.31, 1.63, 18.67], [2.31, 3.26, 20.98], [0.0, 4.9, 20.98], [0.0, 0.0, 23.29], [2.31, 1.63, 23.29], [2.22, 3.48, 25.32], [4.53, 4.99, 25.57], [4.13, 0.39, 27.97], [1.81, 2.29, 27.87], [2.3, 10.26, 7.75], [4.61, 11.57, 6.94], [4.61, 6.46, 9.36], [2.3, 8.11, 9.49], [2.31, 9.79, 11.75], [0.0, 11.42, 11.75], [0.0, 13.05, 14.06], [2.31, 8.16, 14.06], [2.31, 9.79, 16.37], [0.0, 11.42, 16.37], [0.0, 6.53, 18.67], [2.31, 8.16, 18.67], [2.31, 9.79, 20.98], [0.0, 11.42, 20.98], [0.0, 6.53, 23.29], [2.31, 8.16, 23.29], [2.4, 9.65, 25.63], [0.09, 11.25, 25.57], [0.33, 6.06, 28.17], [2.61, 7.84, 27.81], [2.3, 16.79, 7.75], [4.61, 18.09, 6.94], [4.61, 12.99, 9.36], [2.3, 14.63, 9.49], [2.31, 16.32, 11.75], [0.0, 17.95, 11.75], [0.0, 19.58, 14.06], [2.31, 14.69, 14.06], [2.31, 16.32, 16.37], [0.0, 17.95, 16.37], [0.0, 13.05, 18.67], [2.31, 14.69, 18.67], [2.31, 16.32, 20.98], [0.0, 17.95, 20.98], [0.0, 13.05, 23.29], [2.31, 14.69, 23.29], [2.35, 16.44, 25.61], [0.01, 18.12, 25.77], [0.14, 12.16, 28.19], [2.55, 14.19, 27.46], [3.44, 7.17, 43.46], [1.23, 10.12, 42.82], [2.31, 12.49, 42.51], [3.48, 9.54, 41.69], [0.02, 11.87, 41.11], [1.19, 8.95, 40.34], [2.26, 11.25, 40.12], [3.42, 8.42, 39.13], [4.61, 10.68, 38.82], [2.32, 12.63, 37.91], [2.33, 10.04, 37.59], [0.03, 12.01, 36.65], [4.57, 9.44, 36.41], [2.27, 11.42, 35.46], [2.29, 8.83, 35.14], [4.6, 10.79, 34.22], [0.02, 8.16, 33.94], [2.34, 10.24, 32.93], [3.38, 12.53, 32.72], [4.59, 9.59, 31.94], [1.09, 11.95, 31.36], [2.28, 8.88, 30.51], [3.31, 11.27, 30.35], [0.01, 9.43, 29.56], [4.59, 12.07, 43.46], [2.39, 15.01, 42.82], [3.47, 17.39, 42.51], [0.02, 14.43, 41.69], [1.17, 16.77, 41.11], [2.35, 13.84, 40.34], [3.42, 16.14, 40.12], [4.57, 13.31, 39.13], [1.15, 15.57, 38.82], [3.47, 17.52, 37.91], [3.48, 14.93, 37.59], [1.18, 16.91, 36.65], [1.11, 14.34, 36.41], [3.42, 16.32, 35.46], [3.44, 13.72, 35.14], [1.14, 15.67, 34.25], [1.17, 13.04, 33.95], [3.48, 15.11, 32.96], [4.54, 17.39, 32.75], [1.12, 14.46, 31.98], [2.26, 16.75, 31.43], [3.48, 13.81, 30.48], [4.52, 16.17, 30.35], [1.2, 14.37, 29.61], [1.13, 16.96, 43.46], [3.54, 0.33, 42.82], [0.01, 2.7, 42.51], [1.17, 19.33, 41.69], [2.33, 2.08, 41.11], [3.5, 18.74, 40.34], [4.57, 1.46, 40.12], [1.11, 18.21, 39.13], [2.31, 0.89, 38.82], [0.01, 2.84, 37.91], [0.02, 0.25, 37.59], [2.34, 2.22, 36.65], [2.27, 19.23, 36.41], [4.58, 1.63, 35.46], [4.6, 18.62, 35.14], [2.31, 0.99, 34.22], [2.32, 17.94, 33.95], [0.05, 0.4, 32.94], [1.08, 2.76, 32.74], [2.33, 19.31, 31.93], [3.43, 2.11, 31.44], [4.59, 18.66, 30.58], [1.07, 1.35, 30.48], [2.26, 18.72, 29.59], [2.28, 2.28, 43.46], [0.08, 5.22, 42.82], [1.16, 7.59, 42.51], [2.32, 4.64, 41.69], [3.48, 6.98, 41.11], [0.04, 4.05, 40.34], [1.11, 6.35, 40.12], [2.27, 3.52, 39.13], [3.46, 5.78, 38.82], [1.16, 7.73, 37.91], [1.18, 5.14, 37.59], [3.49, 7.12, 36.65], [3.42, 4.55, 36.41], [1.12, 6.53, 35.46], [1.13, 3.93, 35.14], [3.46, 5.88, 34.22], [3.49, 3.25, 33.94], [1.22, 5.33, 32.93], [2.23, 7.67, 32.76], [3.51, 4.65, 31.94], [4.57, 7.03, 31.43], [1.14, 3.94, 30.44], [2.23, 6.29, 30.49], [3.44, 4.24, 29.57]], "relaxed_positions_A": [[2.3, 3.73, 7.75], [4.61, 5.04, 6.94], [4.61, 19.51, 9.36], [2.3, 1.58, 9.49], [2.31, 3.26, 11.75], [0.0, 4.9, 11.75], [0.0, 6.53, 14.06], [2.31, 1.63, 14.06], [2.31, 3.26, 16.37], [0.0, 4.9, 16.37], [0.0, 0.0, 18.67], [2.31, 1.63, 18.67], [2.31, 3.26, 20.98], [0.0, 4.9, 20.98], [0.0, 0.0, 23.29], [2.31, 1.63, 23.29], [2.24, 3.49, 25.32], [4.55, 4.99, 25.55], [4.1, 0.35, 27.98], [1.78, 2.26, 27.86], [2.3, 10.26, 7.75], [4.61, 11.57, 6.94], [4.61, 6.46, 9.36], [2.3, 8.11, 9.49], [2.31, 9.79, 11.75], [0.0, 11.42, 11.75], [0.0, 13.05, 14.06], [2.31, 8.16, 14.06], [2.31, 9.79, 16.37], [0.0, 11.42, 16.37], [0.0, 6.53, 18.67], [2.31, 8.16, 18.67], [2.31, 9.79, 20.98], [0.0, 11.42, 20.98], [0.0, 6.53, 23.29], [2.31, 8.16, 23.29], [2.38, 9.66, 25.65], [0.08, 11.26, 25.58], [0.39, 6.02, 28.22], [2.68, 7.83, 27.78], [2.3, 16.79, 7.75], [4.61, 18.09, 6.94], [4.61, 12.99, 9.36], [2.3, 14.63, 9.49], [2.31, 16.32, 11.75], [0.0, 17.95, 11.75], [0.0, 19.58, 14.06], [2.31, 14.69, 14.06], [2.31, 16.32, 16.37], [0.0, 17.95, 16.37], [0.0, 13.05, 18.67], [2.31, 14.69, 18.67], [2.31, 16.32, 20.98], [0.0, 17.95, 20.98], [0.0, 13.05, 23.29], [2.31, 14.69, 23.29], [2.32, 16.44, 25.61], [-0.01, 18.1, 25.72], [0.1, 12.26, 28.2], [2.49, 14.18, 27.43], [3.43, 7.22, 43.53], [1.23, 10.17, 42.89], [2.31, 12.54, 42.57], [3.48, 9.59, 41.76], [0.02, 11.92, 41.18], [1.19, 9.0, 40.41], [2.26, 11.3, 40.19], [3.42, 8.47, 39.19], [4.61, 10.73, 38.88], [2.31, 12.68, 37.98], [2.33, 10.09, 37.65], [0.03, 12.07, 36.71], [4.57, 9.49, 36.47], [2.27, 11.47, 35.52], [2.29, 8.88, 35.2], [4.6, 10.8, 34.26], [0.0, 8.19, 34.0], [2.33, 10.25, 33.0], [3.39, 12.53, 32.77], [4.6, 9.58, 31.96], [1.09, 11.92, 31.39], [2.26, 8.84, 30.53], [3.34, 11.23, 30.35], [-0.02, 9.29, 29.6], [4.59, 12.12, 43.53], [2.39, 15.06, 42.89], [3.47, 17.44, 42.57], [0.01, 14.48, 41.76], [1.17, 16.82, 41.18], [2.35, 13.89, 40.41], [3.42, 16.19, 40.19], [4.57, 13.36, 39.19], [1.15, 15.62, 38.88], [3.47, 17.57, 37.98], [3.48, 14.98, 37.65], [1.18, 16.96, 36.71], [1.11, 14.39, 36.47], [3.42, 16.37, 35.52], [3.44, 13.77, 35.2], [1.15, 15.69, 34.29], [1.16, 13.07, 34.02], [3.48, 15.11, 33.02], [4.54, 17.39, 32.8], [1.12, 14.44, 32.02], [2.23, 16.73, 31.46], [3.52, 13.79, 30.53], [4.49, 16.18, 30.38], [1.25, 14.46, 29.66], [1.13, 17.02, 43.53], [3.54, 0.38, 42.89], [0.0, 2.75, 42.57], [1.17, 19.38, 41.76], [2.33, 2.13, 41.18], [3.5, 18.79, 40.41], [4.57, 1.51, 40.19], [1.11, 18.26, 39.19], [2.3, 0.94, 38.88], [0.01, 2.89, 37.98], [0.02, 0.3, 37.65], [2.34, 2.27, 36.71], [2.26, 19.28, 36.47], [4.58, 1.68, 35.52], [4.59, 18.67, 35.2], [2.3, 1.02, 34.26], [2.3, 17.99, 33.99], [0.03, 0.41, 32.99], [1.09, 2.78, 32.78], [2.33, 19.31, 31.9], [3.41, 2.1, 31.46], [4.59, 18.67, 30.62], [1.07, 1.36, 30.5], [2.28, 18.65, 29.58], [2.28, 2.33, 43.53], [0.08, 5.27, 42.89], [1.16, 7.65, 42.57], [2.32, 4.69, 41.76], [3.48, 7.03, 41.18], [0.04, 4.1, 40.41], [1.11, 6.4, 40.19], [2.26, 3.57, 39.19], [3.46, 5.83, 38.88], [1.16, 7.78, 37.98], [1.17, 5.19, 37.65], [3.49, 7.17, 36.71], [3.42, 4.6, 36.47], [1.12, 6.58, 35.52], [1.13, 3.98, 35.2], [3.45, 5.91, 34.26], [3.47, 3.3, 34.01], [1.2, 5.35, 33.01], [2.24, 7.68, 32.82], [3.52, 4.63, 31.96], [4.56, 7.01, 31.47], [1.14, 3.94, 30.48], [2.24, 6.27, 30.54], [3.44, 4.2, 29.58]], "largest_force_eV_per_A": 0.027}, "notes_on_the_results": {"warnings": ["The Fermi level has reached r²SCAN's own conduction band, whose carriers hold it back, so the barriers are less sure. The edges are read just behind the relaxed atoms.", "The interface has rearranged, moving an atom of Si in TiSi₂ by 1.3 Å. The work includes that, and another search could end elsewhere."]}, "run_times": ["structure search with the learned potential PET-MAD and D3 (156 atoms): 291 s on 16 vCPUs (AMD EPYC).", "r²SCAN+rVV10 potentials and edges of a bulk crystal in our DFT code (2 atoms): 4 s on 16 vCPUs (AMD EPYC).", "HSE06 band edges of a bulk crystal in our DFT code (2 atoms): 9 s on 16 vCPUs (AMD EPYC).", "r²SCAN+rVV10 relaxation of a slab in our DFT code, 3 runs (60 to 156 atoms): 58 to 642 s each on 16 vCPUs (AMD EPYC).", "r²SCAN+rVV10 single point of a slab in our DFT code, 3 runs (60 to 156 atoms): 72 to 428 s each on 16 vCPUs (AMD EPYC, Intel Xeon)."]}